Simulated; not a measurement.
{"series": "Thermal ALD on W(110) with N2H4", "what_changes": "the metal's precursor", "about": "These values are gathered from the members' own records, and the series may have further members that aren't given here. A pair of members is compared in the methods that have both. The methods disagree on it if two put it in opposite orders, each by more than any stated margin, and it's otherwise too close to tell if one is within that margin. Signs are counted likewise. A percentage is null where the mean size is within the margin. Agreement between methods doesn't show that they're right.", "quantities": [{"quantity": "the lowest temperature at which the film grows, limited or not, in K", "methods_and_checks": ["Our own mean-field simulations of thermal ALD on one face of the film, every 25 °C from 50 to 650 °C, with rate constants from plane-wave DFT: rev-vdW-DF2's structures and vibrations, and each functional's single points. Doses are 10 Pa of the precursor for 2 s and 100 Pa of each co-reactant for 10 s. optB88-vdW is close kin to rev-vdW-DF2, and RPBE has no dispersion, which can give a molecule a false barrier to landing. The model has only the film's own surface and buries free carbon only where a quantity says so, so it can miss the decomposition that ends a real window. It assumes that by-products never return, so that an uphill cycle can run, that a dose of Si or B limits itself, and that just one layer of a compound film can react in a cycle, and mixes freely. It also assumes that H and a co-reactant's own species don't crowd the precursor's, though in DFT's layers they do. Many windows rest on that, so a note gives rev-vdW-DF2's value with shared crowding where it differs. Each cycle has its own list of steps, whose choice can change a carbon-bearing precursor's growth hundreds of times, and decide whether there is any. A full layer can jam, since a step's products need their whole size in it, which can give a false lack of growth. Growth can be very sensitive to those sizes: making one residue 7% smaller cut one cycle's a hundredfold, and giving fragments that differ only in H their own sizes, in place of one, moved some onsets by over 200 K, in several functionals alike. Growth counts as the film's where it's near its composition, the precursor doesn't go on depositing with its residues, and no one foreign solid stays favoured, with over one atom a nm² of its foreign elements on the face, through all the doses (in unlimited growth, the precursor's) of the last cycle, or of most of the last ones where they swing. One usually is after some dose, so a real film may be impure. Growth doesn't count as self-limited where a longer dose of the precursor, or of a co-reactant with Al or Zn, was found to raise the deposit steeply, to several layers. All four functionals put every checked deposition from a halide, a carbonyl or RuO4 too far uphill, by about half of its enthalpy's mean size, so a lack of growth, or etching, may be false even where they agree. This model missed our pass mark against published processes (70% of each outcome right, and temperatures within 50 K, better than guessing their median and 75% in order). So did an earlier version, whose cases guided its changes. It ran at its own doses, on flat faces, and is fitted to no case, but wasn't built blind to any. Growth counted, self-limited or not, at any temperature that the paper tried, unless one foreign solid stayed favoured. The figures are rev-vdW-DF2's. Its new cases are too few for a pass. Of 6 processes that grew the metal, it grew it in 3, but all of those are just old cases with one more dose. In 6 that grew an oxide or a nitride, it grew no metal, but nothing else either. For 7 precursors, its temperatures of decomposition were a mean 219 K from the published ones (42% of the absolute temperature; +162 K with its sign), or 120 K (23%; +40 K) if their carbon can become graphite, against 85 K for guessing their median. Many of the published ones are only upper bounds, and one is disputed. On the old cases, which are no test of the changes, it grew the metal in 19 of the 24 that did (RPBE in 4, and rev-vdW-DF2 in 2 if every adsorbate crowds every other), and wrongly in 3 of the 11 that didn't. It was off by 78 K (16%; +58 K) in 18 lowest reported temperatures of growth, against 47 K for guessing, and by 267 K (50%; +255 K) in 8 of decomposition, or 126 K (24%; +37 K) with graphite, against 86 K. Temperatures outside 50 to 650 °C count as those ends, and without graphite 9 of the 15 precursors didn't decompose below 650 °C. Most of the processes that grew the metal burn the ligands of Ru, Rh or Ir, and none confirms the model's growth from a chloride, or of a silicide or an aluminide. The model also missed our pass mark on published processes for Co, Cu, Ni, Pt, W and four nitrides, with no silicide or aluminide among them. They were listed beforehand, but the model was then changed after runs on closely related cycles, and a few weren't calculated. In rev-vdW-DF2 it grew the metal in 13 of 15 that did (7 if every adsorbate crowds every other, and 4 in RPBE), though two of those were only a Cu precursor's own decomposition. The count stayed at 13 until more of nitrogen's steps were added, which made it 14, but that came after these results had been seen, so the gain is no test. It grew the metal in just 2 of 12 more that had been set aside as poorer tests. It grew a conducting nitride in 2 of 10 that did, and only from 450 °C. Of 28 that gave an oxide, another nitride or nothing, it wrongly grew the conductor in 11 (4 with that crowding), and nothing in 14. With O₂ or O₃ as the only co-reactant, all 12 processes of Co, Cu, Ni and W really gave oxides, but it gave the metal in 7. It was off by a mean 122 K (23% of the absolute temperature; +89 K with its sign) in 11 lowest reported temperatures of growth, most of all on the nitrides, against 79 K for guessing their median. In 11 temperatures of decomposition, many only bounds and none on Cu or Ni, it was off by 264 K (51%; +264 K), or 135 K (26%; +84 K) with graphite, against 66 K. Those figures count as 650 °C the 2 that didn't grow below that, and the 7 that didn't decompose (1 with graphite)."], "members": [{"member": "W((CH3)3CN)2(N(CH3)2)2", "note": "None up to 923 K in rev-vdW-DF2, r²SCAN+rVV10, optB88-vdW and RPBE. With shared crowding, 773 K. The cycles already deposit from 923 K in rev-vdW-DF2 (solid WC) and 873 K in optB88-vdW (solid WC), and only the favouring of that solid keeps this from counting. How much of it would form wasn't calculated. The precursor's carbon has no sink in the model's main runs, so any that stays shuts the face, and limits the growth by assumption. A lack of deposition by the precursor alone, or a window's upper end, is therefore no sign that it's stable. In the other limit, if its carbon can also become graphite with no barrier, which may be too easy, the precursor alone first goes on depositing at 450 °C in rev-vdW-DF2. Only bare C atoms and chains become graphite, so any other fragments can jam the face, and delay that by over 100 K. Near or below the simulated amounts of NH* and N*, DFT's layers rebuild the face or react, so their saturation is unsure, and a real face may go on reacting."}, {"member": "W(C6H6)2", "note": "None up to 923 K in rev-vdW-DF2, r²SCAN+rVV10, optB88-vdW and RPBE. With shared crowding, 848 K. The cycles already deposit from 848 K in rev-vdW-DF2 (solid WC) and 798 K in optB88-vdW (solid WC), and only the favouring of that solid keeps this from counting. How much of it would form wasn't calculated. The precursor's carbon has no sink in the model's main runs, so any that stays shuts the face, and limits the growth by assumption. A lack of deposition by the precursor alone, or a window's upper end, is therefore no sign that it's stable. In the other limit, if its carbon can also become graphite with no barrier, which may be too easy, the precursor alone first goes on depositing at 200 °C in rev-vdW-DF2. Only bare C atoms and chains become graphite, so any other fragments can jam the face, and delay that by over 100 K. Near or below the simulated amounts of NH* and N*, DFT's layers rebuild the face or react, so their saturation is unsure, and a real face may go on reacting."}, {"member": "W(CH3)6", "note": "None up to 923 K in rev-vdW-DF2, r²SCAN+rVV10, optB88-vdW and RPBE. With shared crowding, 873 K. The cycles already deposit from 823 K in rev-vdW-DF2 (solid WC), 923 K in r²SCAN+rVV10 (solid WC) and 798 K in optB88-vdW (solid WC), and only the favouring of that solid keeps this from counting. How much of it would form wasn't calculated. The precursor's carbon has no sink in the model's main runs, so any that stays shuts the face, and limits the growth by assumption. A lack of deposition by the precursor alone, or a window's upper end, is therefore no sign that it's stable. In the other limit, if its carbon can also become graphite with no barrier, which may be too easy, the precursor alone first goes on depositing at 100 °C in rev-vdW-DF2. Only bare C atoms and chains become graphite, so any other fragments can jam the face, and delay that by over 100 K. Near or below the simulated amounts of NH* and N*, DFT's layers rebuild the face or react, so their saturation is unsure, and a real face may go on reacting."}, {"member": "W(CO)6", "note": "None up to 923 K in rev-vdW-DF2, r²SCAN+rVV10, optB88-vdW and RPBE. The precursor's carbon has no sink in the model's main runs, so any that stays shuts the face, and limits the growth by assumption. A lack of deposition by the precursor alone, or a window's upper end, is therefore no sign that it's stable. In the other limit, if its carbon can also become graphite with no barrier, which may be too easy, the precursor alone still stops up to 650 °C in rev-vdW-DF2. Other residues, or fragments that don't reach bare C, can still shut the face, so that is no sign of stability either. Near or below the simulated amounts of NH* and N*, DFT's layers rebuild the face or react, so their saturation is unsure, and a real face may go on reacting."}, {"member": "WBr5", "note": "None up to 923 K in optB88-vdW and RPBE. With shared crowding, 698 K. WBr4 (which is assumed to be as volatile as WCl4) leaves as fast as its vapour pressure in the model allows at 150 °C in rev-vdW-DF2; 200 °C in optB88-vdW. That rate is an upper bound, and the pressure can be several powers of ten off, so any etching, onset or end of growth there is unsure. Up to 400 °C the film is etched as WBr4 (which is assumed to be as volatile as WCl4) in only some functionals (375 to 400 °C in RPBE), so that may be their error. Near or below the simulated amounts of NH* and N*, DFT's layers rebuild the face or react, so their saturation is unsure, and a real face may go on reacting.", "rev-vdW-DF2": 723.0, "r²SCAN+rVV10": 798.0}, {"member": "WCl5", "note": "None up to 923 K in RPBE. With shared crowding, 748 K. At 450 °C rev-vdW-DF2 favours solid WCl3 after WCl5, by 0.05 eV an atom; and W2N after N2H4, by 0.03 eV an atom. The model keeps such atoms on top, for another dose to remove, so a real film may be less pure, or that solid. WCl4 leaves as fast as its vapour pressure in the model allows at 125 °C in rev-vdW-DF2; 75 °C in r²SCAN+rVV10; 150 °C in optB88-vdW. That rate is an upper bound, and the pressure can be several powers of ten off, so any etching, onset or end of growth there is unsure. Up to 400 °C the film is etched as WCl4 in only some functionals (375 to 400 °C in RPBE), so that may be their error. Near or below the simulated amounts of NH* and N*, DFT's layers rebuild the face or react, so their saturation is unsure, and a real face may go on reacting.", "rev-vdW-DF2": 723.0, "r²SCAN+rVV10": 773.0, "optB88-vdW": 798.0}, {"member": "WCl6", "note": "None up to 923 K in RPBE. With shared crowding, 748 K. At 450 °C rev-vdW-DF2 favours solid WCl3 after WCl6, by 0.06 eV an atom; and W2N after N2H4, by 0.03 eV an atom. The model keeps such atoms on top, for another dose to remove, so a real film may be less pure, or that solid. WCl5 leaves as fast as its vapour pressure in the model allows at 50 °C in optB88-vdW. That rate is an upper bound, and the pressure can be several powers of ten off, so any etching, onset or end of growth there is unsure. Up to 400 °C the film is etched as WCl4 in only some functionals (375 to 400 °C in RPBE), so that may be their error. Near or below the simulated amounts of NH* and N*, DFT's layers rebuild the face or react, so their saturation is unsure, and a real face may go on reacting.", "rev-vdW-DF2": 723.0, "r²SCAN+rVV10": 773.0, "optB88-vdW": 798.0}, {"member": "WF6", "note": "None up to 923 K in RPBE. With shared crowding, 698 K. At 375 °C rev-vdW-DF2 favours solid W2N after N2H4, by 0.07 eV an atom. The model keeps such atoms on top, for another dose to remove, so a real film may be less pure, or that solid. Up to 400 °C the film is etched as WF5 in only some functionals (350 to 400 °C in RPBE), so that may be their error. Near or below the simulated amounts of NH* and N*, DFT's layers rebuild the face or react, so their saturation is unsure, and a real face may go on reacting.", "rev-vdW-DF2": 623.0, "r²SCAN+rVV10": 673.0, "optB88-vdW": 648.0}, {"member": "WH2Cp2", "note": "None up to 923 K in rev-vdW-DF2, r²SCAN+rVV10, optB88-vdW and RPBE. With shared crowding, 873 K. The cycles already deposit from 898 K in rev-vdW-DF2 (solid WC), 848 K in optB88-vdW (solid WC) and 873 K in RPBE (solid WC), and only the favouring of that solid keeps this from counting. How much of it would form wasn't calculated. As the precursor lands, a ligand already lets go of much of its hold on the metal, so its binding includes that, and its first barriers aren't those of the whole molecule. Whether a search finds such a form is partly chance, and can make similar precursors' binding differ by over 2 eV. The precursor's carbon has no sink in the model's main runs, so any that stays shuts the face, and limits the growth by assumption. A lack of deposition by the precursor alone, or a window's upper end, is therefore no sign that it's stable. In the other limit, if its carbon can also become graphite with no barrier, which may be too easy, the precursor alone first goes on depositing at 150 °C in rev-vdW-DF2. Only bare C atoms and chains become graphite, so any other fragments can jam the face, and delay that by over 100 K. Near or below the simulated amounts of NH* and N*, DFT's layers rebuild the face or react, so their saturation is unsure, and a real face may go on reacting."}, {"member": "WO2Cl2", "note": "None up to 923 K in rev-vdW-DF2, r²SCAN+rVV10, optB88-vdW and RPBE. In rev-vdW-DF2 WO2Cl2's dose is over 10,000 times its vapour pressure at 50 °C, so it would probably just condense there. The model doesn't let it, so any growth there may be false. Near or below the simulated amounts of NH*, N* and O*, DFT's layers rebuild the face or react, so their saturation is unsure, and a real face may go on reacting."}, {"member": "WOCl4", "note": "None up to 923 K in r²SCAN+rVV10 and RPBE. With shared crowding, 698 K. At 450 °C rev-vdW-DF2 favours solid WCl3 after WOCl4, by 0.04 eV an atom; and W2N after N2H4, by 0.03 eV an atom. The model keeps such atoms on top, for another dose to remove, so a real film may be less pure, or that solid. WCl4 leaves as fast as its vapour pressure in the model allows at 75 °C in r²SCAN+rVV10. That rate is an upper bound, and the pressure can be several powers of ten off, so any etching, onset or end of growth there is unsure. Up to 400 °C the film is etched as WOCl3 in only some functionals (400 °C in RPBE), so that may be their error. Near or below the simulated amounts of NH* and N*, DFT's layers rebuild the face or react, so their saturation is unsure, and a real face may go on reacting.", "rev-vdW-DF2": 723.0, "optB88-vdW": 723.0}, {"member": "WOF4", "note": "None up to 923 K in rev-vdW-DF2, r²SCAN+rVV10, optB88-vdW and RPBE. WO2F2 leaves as fast as its vapour pressure in the model allows at 200 to 250 °C in r²SCAN+rVV10; 175 to 200 °C in optB88-vdW. That rate is an upper bound, and the pressure can be several powers of ten off, so any etching, onset or end of growth there is unsure. Up to 400 °C the film is etched as WO2F2 in only some functionals (400 °C in RPBE), so that may be their error. Near or below the simulated amounts of NH*, N* and O*, DFT's layers rebuild the face or react, so their saturation is unsure, and a real face may go on reacting."}], "agreement": {"margin": 25.0, "all methods": {"on_each_member's_sign": {"agree": 5, "disagree": 0}, "on_each_pair's_order": {"agree": 4, "disagree": 0, "too_close_to_tell": 5}}, "r²SCAN+rVV10 against rev-vdW-DF2": {"on_each_member's_sign": {"agree": 4, "disagree": 0}, "on_each_pair's_order": {"agree": 3, "disagree": 0, "too_close_to_tell": 3}, "mean_difference": 56.2, "mean_absolute_difference_as_percent_of_the_mean_size": 8.1, "mean_absolute_difference_in_changes_between_members_as_percent_of_their_mean_size": 25.0}, "optB88-vdW against rev-vdW-DF2": {"on_each_member's_sign": {"agree": 4, "disagree": 0}, "on_each_pair's_order": {"agree": 3, "disagree": 0, "too_close_to_tell": 3}, "mean_difference": 43.8, "mean_absolute_difference_as_percent_of_the_mean_size": 6.3, "mean_absolute_difference_in_changes_between_members_as_percent_of_their_mean_size": 91.7}}}, {"quantity": "the lowest temperature at which one dose of the precursor by itself leaves a C atom a nm² in broken ligands, in K", "methods_and_checks": ["Our own mean-field simulations of thermal ALD on one face of the film, every 25 °C from 50 to 650 °C, with rate constants from plane-wave DFT: rev-vdW-DF2's structures and vibrations, and each functional's single points. Doses are 10 Pa of the precursor for 2 s and 100 Pa of each co-reactant for 10 s. optB88-vdW is close kin to rev-vdW-DF2, and RPBE has no dispersion, which can give a molecule a false barrier to landing. The model has only the film's own surface and buries free carbon only where a quantity says so, so it can miss the decomposition that ends a real window. It assumes that by-products never return, so that an uphill cycle can run, that a dose of Si or B limits itself, and that just one layer of a compound film can react in a cycle, and mixes freely. It also assumes that H and a co-reactant's own species don't crowd the precursor's, though in DFT's layers they do. Many windows rest on that, so a note gives rev-vdW-DF2's value with shared crowding where it differs. Each cycle has its own list of steps, whose choice can change a carbon-bearing precursor's growth hundreds of times, and decide whether there is any. A full layer can jam, since a step's products need their whole size in it, which can give a false lack of growth. Growth can be very sensitive to those sizes: making one residue 7% smaller cut one cycle's a hundredfold, and giving fragments that differ only in H their own sizes, in place of one, moved some onsets by over 200 K, in several functionals alike. Growth counts as the film's where it's near its composition, the precursor doesn't go on depositing with its residues, and no one foreign solid stays favoured, with over one atom a nm² of its foreign elements on the face, through all the doses (in unlimited growth, the precursor's) of the last cycle, or of most of the last ones where they swing. One usually is after some dose, so a real film may be impure. Growth doesn't count as self-limited where a longer dose of the precursor, or of a co-reactant with Al or Zn, was found to raise the deposit steeply, to several layers. All four functionals put every checked deposition from a halide, a carbonyl or RuO4 too far uphill, by about half of its enthalpy's mean size, so a lack of growth, or etching, may be false even where they agree. This model missed our pass mark against published processes (70% of each outcome right, and temperatures within 50 K, better than guessing their median and 75% in order). So did an earlier version, whose cases guided its changes. It ran at its own doses, on flat faces, and is fitted to no case, but wasn't built blind to any. Growth counted, self-limited or not, at any temperature that the paper tried, unless one foreign solid stayed favoured. The figures are rev-vdW-DF2's. Its new cases are too few for a pass. Of 6 processes that grew the metal, it grew it in 3, but all of those are just old cases with one more dose. In 6 that grew an oxide or a nitride, it grew no metal, but nothing else either. For 7 precursors, its temperatures of decomposition were a mean 219 K from the published ones (42% of the absolute temperature; +162 K with its sign), or 120 K (23%; +40 K) if their carbon can become graphite, against 85 K for guessing their median. Many of the published ones are only upper bounds, and one is disputed. On the old cases, which are no test of the changes, it grew the metal in 19 of the 24 that did (RPBE in 4, and rev-vdW-DF2 in 2 if every adsorbate crowds every other), and wrongly in 3 of the 11 that didn't. It was off by 78 K (16%; +58 K) in 18 lowest reported temperatures of growth, against 47 K for guessing, and by 267 K (50%; +255 K) in 8 of decomposition, or 126 K (24%; +37 K) with graphite, against 86 K. Temperatures outside 50 to 650 °C count as those ends, and without graphite 9 of the 15 precursors didn't decompose below 650 °C. Most of the processes that grew the metal burn the ligands of Ru, Rh or Ir, and none confirms the model's growth from a chloride, or of a silicide or an aluminide. The model also missed our pass mark on published processes for Co, Cu, Ni, Pt, W and four nitrides, with no silicide or aluminide among them. They were listed beforehand, but the model was then changed after runs on closely related cycles, and a few weren't calculated. In rev-vdW-DF2 it grew the metal in 13 of 15 that did (7 if every adsorbate crowds every other, and 4 in RPBE), though two of those were only a Cu precursor's own decomposition. The count stayed at 13 until more of nitrogen's steps were added, which made it 14, but that came after these results had been seen, so the gain is no test. It grew the metal in just 2 of 12 more that had been set aside as poorer tests. It grew a conducting nitride in 2 of 10 that did, and only from 450 °C. Of 28 that gave an oxide, another nitride or nothing, it wrongly grew the conductor in 11 (4 with that crowding), and nothing in 14. With O₂ or O₃ as the only co-reactant, all 12 processes of Co, Cu, Ni and W really gave oxides, but it gave the metal in 7. It was off by a mean 122 K (23% of the absolute temperature; +89 K with its sign) in 11 lowest reported temperatures of growth, most of all on the nitrides, against 79 K for guessing their median. In 11 temperatures of decomposition, many only bounds and none on Cu or Ni, it was off by 264 K (51%; +264 K), or 135 K (26%; +84 K) with graphite, against 66 K. Those figures count as 650 °C the 2 that didn't grow below that, and the 7 that didn't decompose (1 with graphite)."], "members": [{"member": "W((CH3)3CN)2(N(CH3)2)2", "note": "Perhaps lower in rev-vdW-DF2, r²SCAN+rVV10, optB88-vdW and RPBE. The precursor's carbon has no sink in the model's main runs, so any that stays shuts the face, and limits the growth by assumption. A lack of deposition by the precursor alone, or a window's upper end, is therefore no sign that it's stable. In the other limit, if its carbon can also become graphite with no barrier, which may be too easy, the precursor alone first goes on depositing at 450 °C in rev-vdW-DF2. Only bare C atoms and chains become graphite, so any other fragments can jam the face, and delay that by over 100 K. Near or below the simulated amounts of NH* and N*, DFT's layers rebuild the face or react, so their saturation is unsure, and a real face may go on reacting.", "rev-vdW-DF2": 323.0, "r²SCAN+rVV10": 323.0, "optB88-vdW": 323.0, "RPBE": 323.0}, {"member": "W(C6H6)2", "note": "None up to 923 K in RPBE. Perhaps lower in rev-vdW-DF2, r²SCAN+rVV10 and optB88-vdW. The precursor's carbon has no sink in the model's main runs, so any that stays shuts the face, and limits the growth by assumption. A lack of deposition by the precursor alone, or a window's upper end, is therefore no sign that it's stable. In the other limit, if its carbon can also become graphite with no barrier, which may be too easy, the precursor alone first goes on depositing at 200 °C in rev-vdW-DF2. Only bare C atoms and chains become graphite, so any other fragments can jam the face, and delay that by over 100 K.", "rev-vdW-DF2": 323.0, "r²SCAN+rVV10": 323.0, "optB88-vdW": 323.0}, {"member": "W(CH3)6", "note": "None up to 923 K in RPBE. Perhaps lower in rev-vdW-DF2, r²SCAN+rVV10 and optB88-vdW. The precursor's carbon has no sink in the model's main runs, so any that stays shuts the face, and limits the growth by assumption. A lack of deposition by the precursor alone, or a window's upper end, is therefore no sign that it's stable. In the other limit, if its carbon can also become graphite with no barrier, which may be too easy, the precursor alone first goes on depositing at 100 °C in rev-vdW-DF2. Only bare C atoms and chains become graphite, so any other fragments can jam the face, and delay that by over 100 K.", "rev-vdW-DF2": 323.0, "r²SCAN+rVV10": 323.0, "optB88-vdW": 323.0}, {"member": "W(CO)6", "note": "None up to 923 K in RPBE. Perhaps lower in r²SCAN+rVV10 and optB88-vdW. The precursor's carbon has no sink in the model's main runs, so any that stays shuts the face, and limits the growth by assumption. A lack of deposition by the precursor alone, or a window's upper end, is therefore no sign that it's stable. In the other limit, if its carbon can also become graphite with no barrier, which may be too easy, the precursor alone still stops up to 650 °C in rev-vdW-DF2. Other residues, or fragments that don't reach bare C, can still shut the face, so that is no sign of stability either.", "rev-vdW-DF2": 548.0, "r²SCAN+rVV10": 323.0, "optB88-vdW": 323.0}, {"member": "WH2Cp2", "note": "Perhaps lower in rev-vdW-DF2, r²SCAN+rVV10, optB88-vdW and RPBE. As the precursor lands, a ligand already lets go of much of its hold on the metal, so its binding includes that, and its first barriers aren't those of the whole molecule. Whether a search finds such a form is partly chance, and can make similar precursors' binding differ by over 2 eV. The precursor's carbon has no sink in the model's main runs, so any that stays shuts the face, and limits the growth by assumption. A lack of deposition by the precursor alone, or a window's upper end, is therefore no sign that it's stable. In the other limit, if its carbon can also become graphite with no barrier, which may be too easy, the precursor alone first goes on depositing at 150 °C in rev-vdW-DF2. Only bare C atoms and chains become graphite, so any other fragments can jam the face, and delay that by over 100 K.", "rev-vdW-DF2": 323.0, "r²SCAN+rVV10": 323.0, "optB88-vdW": 323.0, "RPBE": 323.0}], "agreement": {"margin": 25.0, "all methods but RPBE": {"on_each_member's_sign": {"agree": 5, "disagree": 0}, "on_each_pair's_order": {"agree": 0, "disagree": 0, "too_close_to_tell": 10}}, "all methods": {"on_each_member's_sign": {"agree": 5, "disagree": 0}, "on_each_pair's_order": {"agree": 0, "disagree": 0, "too_close_to_tell": 10}}, "r²SCAN+rVV10 against rev-vdW-DF2": {"on_each_member's_sign": {"agree": 5, "disagree": 0}, "on_each_pair's_order": {"agree": 0, "disagree": 0, "too_close_to_tell": 10}, "mean_difference": -45.0, "mean_absolute_difference_as_percent_of_the_mean_size": 12.2, "mean_absolute_difference_in_changes_between_members_as_percent_of_their_mean_size": 100.0}, "optB88-vdW against rev-vdW-DF2": {"on_each_member's_sign": {"agree": 5, "disagree": 0}, "on_each_pair's_order": {"agree": 0, "disagree": 0, "too_close_to_tell": 10}, "mean_difference": -45.0, "mean_absolute_difference_as_percent_of_the_mean_size": 12.2, "mean_absolute_difference_in_changes_between_members_as_percent_of_their_mean_size": 100.0}, "RPBE against rev-vdW-DF2": {"on_each_member's_sign": {"agree": 2, "disagree": 0}, "on_each_pair's_order": {"agree": 0, "disagree": 0, "too_close_to_tell": 1}, "mean_difference": 0.0, "mean_absolute_difference_as_percent_of_the_mean_size": 0.0, "mean_absolute_difference_in_changes_between_members_as_percent_of_their_mean_size": null}}}, {"quantity": "the lowest temperature at which the precursor by itself goes on depositing if its carbon can also become graphite with no barrier, in K", "methods_and_checks": ["Our own mean-field simulations of thermal ALD on one face of the film, every 25 °C from 50 to 650 °C, with rate constants from plane-wave DFT: rev-vdW-DF2's structures and vibrations, and each functional's single points. Doses are 10 Pa of the precursor for 2 s and 100 Pa of each co-reactant for 10 s. optB88-vdW is close kin to rev-vdW-DF2, and RPBE has no dispersion, which can give a molecule a false barrier to landing. The model has only the film's own surface and buries free carbon only where a quantity says so, so it can miss the decomposition that ends a real window. It assumes that by-products never return, so that an uphill cycle can run, that a dose of Si or B limits itself, and that just one layer of a compound film can react in a cycle, and mixes freely. It also assumes that H and a co-reactant's own species don't crowd the precursor's, though in DFT's layers they do. Many windows rest on that, so a note gives rev-vdW-DF2's value with shared crowding where it differs. Each cycle has its own list of steps, whose choice can change a carbon-bearing precursor's growth hundreds of times, and decide whether there is any. A full layer can jam, since a step's products need their whole size in it, which can give a false lack of growth. Growth can be very sensitive to those sizes: making one residue 7% smaller cut one cycle's a hundredfold, and giving fragments that differ only in H their own sizes, in place of one, moved some onsets by over 200 K, in several functionals alike. Growth counts as the film's where it's near its composition, the precursor doesn't go on depositing with its residues, and no one foreign solid stays favoured, with over one atom a nm² of its foreign elements on the face, through all the doses (in unlimited growth, the precursor's) of the last cycle, or of most of the last ones where they swing. One usually is after some dose, so a real film may be impure. Growth doesn't count as self-limited where a longer dose of the precursor, or of a co-reactant with Al or Zn, was found to raise the deposit steeply, to several layers. All four functionals put every checked deposition from a halide, a carbonyl or RuO4 too far uphill, by about half of its enthalpy's mean size, so a lack of growth, or etching, may be false even where they agree. This model missed our pass mark against published processes (70% of each outcome right, and temperatures within 50 K, better than guessing their median and 75% in order). So did an earlier version, whose cases guided its changes. It ran at its own doses, on flat faces, and is fitted to no case, but wasn't built blind to any. Growth counted, self-limited or not, at any temperature that the paper tried, unless one foreign solid stayed favoured. The figures are rev-vdW-DF2's. Its new cases are too few for a pass. Of 6 processes that grew the metal, it grew it in 3, but all of those are just old cases with one more dose. In 6 that grew an oxide or a nitride, it grew no metal, but nothing else either. For 7 precursors, its temperatures of decomposition were a mean 219 K from the published ones (42% of the absolute temperature; +162 K with its sign), or 120 K (23%; +40 K) if their carbon can become graphite, against 85 K for guessing their median. Many of the published ones are only upper bounds, and one is disputed. On the old cases, which are no test of the changes, it grew the metal in 19 of the 24 that did (RPBE in 4, and rev-vdW-DF2 in 2 if every adsorbate crowds every other), and wrongly in 3 of the 11 that didn't. It was off by 78 K (16%; +58 K) in 18 lowest reported temperatures of growth, against 47 K for guessing, and by 267 K (50%; +255 K) in 8 of decomposition, or 126 K (24%; +37 K) with graphite, against 86 K. Temperatures outside 50 to 650 °C count as those ends, and without graphite 9 of the 15 precursors didn't decompose below 650 °C. Most of the processes that grew the metal burn the ligands of Ru, Rh or Ir, and none confirms the model's growth from a chloride, or of a silicide or an aluminide. The model also missed our pass mark on published processes for Co, Cu, Ni, Pt, W and four nitrides, with no silicide or aluminide among them. They were listed beforehand, but the model was then changed after runs on closely related cycles, and a few weren't calculated. In rev-vdW-DF2 it grew the metal in 13 of 15 that did (7 if every adsorbate crowds every other, and 4 in RPBE), though two of those were only a Cu precursor's own decomposition. The count stayed at 13 until more of nitrogen's steps were added, which made it 14, but that came after these results had been seen, so the gain is no test. It grew the metal in just 2 of 12 more that had been set aside as poorer tests. It grew a conducting nitride in 2 of 10 that did, and only from 450 °C. Of 28 that gave an oxide, another nitride or nothing, it wrongly grew the conductor in 11 (4 with that crowding), and nothing in 14. With O₂ or O₃ as the only co-reactant, all 12 processes of Co, Cu, Ni and W really gave oxides, but it gave the metal in 7. It was off by a mean 122 K (23% of the absolute temperature; +89 K with its sign) in 11 lowest reported temperatures of growth, most of all on the nitrides, against 79 K for guessing their median. In 11 temperatures of decomposition, many only bounds and none on Cu or Ni, it was off by 264 K (51%; +264 K), or 135 K (26%; +84 K) with graphite, against 66 K. Those figures count as 650 °C the 2 that didn't grow below that, and the 7 that didn't decompose (1 with graphite)."], "members": [{"member": "W((CH3)3CN)2(N(CH3)2)2", "note": "No temperature can be given in RPBE. The precursor's carbon has no sink in the model's main runs, so any that stays shuts the face, and limits the growth by assumption. A lack of deposition by the precursor alone, or a window's upper end, is therefore no sign that it's stable. In the other limit, if its carbon can also become graphite with no barrier, which may be too easy, the precursor alone first goes on depositing at 450 °C in rev-vdW-DF2. Only bare C atoms and chains become graphite, so any other fragments can jam the face, and delay that by over 100 K. Near or below the simulated amounts of NH* and N*, DFT's layers rebuild the face or react, so their saturation is unsure, and a real face may go on reacting.", "rev-vdW-DF2": 723.0, "r²SCAN+rVV10": 798.0, "optB88-vdW": 723.0}, {"member": "W(C6H6)2", "note": "No temperature can be given in RPBE. The precursor's carbon has no sink in the model's main runs, so any that stays shuts the face, and limits the growth by assumption. A lack of deposition by the precursor alone, or a window's upper end, is therefore no sign that it's stable. In the other limit, if its carbon can also become graphite with no barrier, which may be too easy, the precursor alone first goes on depositing at 200 °C in rev-vdW-DF2. Only bare C atoms and chains become graphite, so any other fragments can jam the face, and delay that by over 100 K.", "rev-vdW-DF2": 473.0, "r²SCAN+rVV10": 498.0, "optB88-vdW": 423.0}, {"member": "W(CH3)6", "note": "No temperature can be given in RPBE. With shared crowding, 423 K. The precursor's carbon has no sink in the model's main runs, so any that stays shuts the face, and limits the growth by assumption. A lack of deposition by the precursor alone, or a window's upper end, is therefore no sign that it's stable. In the other limit, if its carbon can also become graphite with no barrier, which may be too easy, the precursor alone first goes on depositing at 100 °C in rev-vdW-DF2. Only bare C atoms and chains become graphite, so any other fragments can jam the face, and delay that by over 100 K.", "rev-vdW-DF2": 373.0, "r²SCAN+rVV10": 398.0, "optB88-vdW": 373.0}, {"member": "W(CO)6", "note": "No temperature can be given in rev-vdW-DF2, r²SCAN+rVV10, optB88-vdW and RPBE. The precursor's carbon has no sink in the model's main runs, so any that stays shuts the face, and limits the growth by assumption. A lack of deposition by the precursor alone, or a window's upper end, is therefore no sign that it's stable. In the other limit, if its carbon can also become graphite with no barrier, which may be too easy, the precursor alone still stops up to 650 °C in rev-vdW-DF2. Other residues, or fragments that don't reach bare C, can still shut the face, so that is no sign of stability either."}, {"member": "WH2Cp2", "note": "With shared crowding, 448 K. As the precursor lands, a ligand already lets go of much of its hold on the metal, so its binding includes that, and its first barriers aren't those of the whole molecule. Whether a search finds such a form is partly chance, and can make similar precursors' binding differ by over 2 eV. The precursor's carbon has no sink in the model's main runs, so any that stays shuts the face, and limits the growth by assumption. A lack of deposition by the precursor alone, or a window's upper end, is therefore no sign that it's stable. In the other limit, if its carbon can also become graphite with no barrier, which may be too easy, the precursor alone first goes on depositing at 150 °C in rev-vdW-DF2. Only bare C atoms and chains become graphite, so any other fragments can jam the face, and delay that by over 100 K.", "rev-vdW-DF2": 423.0, "r²SCAN+rVV10": 448.0, "optB88-vdW": 423.0, "RPBE": 373.0}], "agreement": {"margin": 25.0, "all methods but RPBE": {"on_each_member's_sign": {"agree": 4, "disagree": 0}, "on_each_pair's_order": {"agree": 5, "disagree": 0, "too_close_to_tell": 1}}, "all methods": {"on_each_member's_sign": {"agree": 4, "disagree": 0}, "on_each_pair's_order": {"agree": 5, "disagree": 0, "too_close_to_tell": 1}}, "r²SCAN+rVV10 against rev-vdW-DF2": {"on_each_member's_sign": {"agree": 4, "disagree": 0}, "on_each_pair's_order": {"agree": 6, "disagree": 0}, "mean_difference": 37.5, "mean_absolute_difference_as_percent_of_the_mean_size": 7.5, "mean_absolute_difference_in_changes_between_members_as_percent_of_their_mean_size": 13.6}, "optB88-vdW against rev-vdW-DF2": {"on_each_member's_sign": {"agree": 4, "disagree": 0}, "on_each_pair's_order": {"agree": 5, "disagree": 0, "too_close_to_tell": 1}, "mean_difference": -12.5, "mean_absolute_difference_as_percent_of_the_mean_size": 2.5, "mean_absolute_difference_in_changes_between_members_as_percent_of_their_mean_size": 13.6}}}, {"quantity": "the width of the film's window of self-limited growth up to 400 °C, in K (25 for each temperature in it)", "methods_and_checks": ["Our own mean-field simulations of thermal ALD on one face of the film, every 25 °C from 50 to 650 °C, with rate constants from plane-wave DFT: rev-vdW-DF2's structures and vibrations, and each functional's single points. Doses are 10 Pa of the precursor for 2 s and 100 Pa of each co-reactant for 10 s. optB88-vdW is close kin to rev-vdW-DF2, and RPBE has no dispersion, which can give a molecule a false barrier to landing. The model has only the film's own surface and buries free carbon only where a quantity says so, so it can miss the decomposition that ends a real window. It assumes that by-products never return, so that an uphill cycle can run, that a dose of Si or B limits itself, and that just one layer of a compound film can react in a cycle, and mixes freely. It also assumes that H and a co-reactant's own species don't crowd the precursor's, though in DFT's layers they do. Many windows rest on that, so a note gives rev-vdW-DF2's value with shared crowding where it differs. Each cycle has its own list of steps, whose choice can change a carbon-bearing precursor's growth hundreds of times, and decide whether there is any. A full layer can jam, since a step's products need their whole size in it, which can give a false lack of growth. Growth can be very sensitive to those sizes: making one residue 7% smaller cut one cycle's a hundredfold, and giving fragments that differ only in H their own sizes, in place of one, moved some onsets by over 200 K, in several functionals alike. Growth counts as the film's where it's near its composition, the precursor doesn't go on depositing with its residues, and no one foreign solid stays favoured, with over one atom a nm² of its foreign elements on the face, through all the doses (in unlimited growth, the precursor's) of the last cycle, or of most of the last ones where they swing. One usually is after some dose, so a real film may be impure. Growth doesn't count as self-limited where a longer dose of the precursor, or of a co-reactant with Al or Zn, was found to raise the deposit steeply, to several layers. All four functionals put every checked deposition from a halide, a carbonyl or RuO4 too far uphill, by about half of its enthalpy's mean size, so a lack of growth, or etching, may be false even where they agree. This model missed our pass mark against published processes (70% of each outcome right, and temperatures within 50 K, better than guessing their median and 75% in order). So did an earlier version, whose cases guided its changes. It ran at its own doses, on flat faces, and is fitted to no case, but wasn't built blind to any. Growth counted, self-limited or not, at any temperature that the paper tried, unless one foreign solid stayed favoured. The figures are rev-vdW-DF2's. Its new cases are too few for a pass. Of 6 processes that grew the metal, it grew it in 3, but all of those are just old cases with one more dose. In 6 that grew an oxide or a nitride, it grew no metal, but nothing else either. For 7 precursors, its temperatures of decomposition were a mean 219 K from the published ones (42% of the absolute temperature; +162 K with its sign), or 120 K (23%; +40 K) if their carbon can become graphite, against 85 K for guessing their median. Many of the published ones are only upper bounds, and one is disputed. On the old cases, which are no test of the changes, it grew the metal in 19 of the 24 that did (RPBE in 4, and rev-vdW-DF2 in 2 if every adsorbate crowds every other), and wrongly in 3 of the 11 that didn't. It was off by 78 K (16%; +58 K) in 18 lowest reported temperatures of growth, against 47 K for guessing, and by 267 K (50%; +255 K) in 8 of decomposition, or 126 K (24%; +37 K) with graphite, against 86 K. Temperatures outside 50 to 650 °C count as those ends, and without graphite 9 of the 15 precursors didn't decompose below 650 °C. Most of the processes that grew the metal burn the ligands of Ru, Rh or Ir, and none confirms the model's growth from a chloride, or of a silicide or an aluminide. The model also missed our pass mark on published processes for Co, Cu, Ni, Pt, W and four nitrides, with no silicide or aluminide among them. They were listed beforehand, but the model was then changed after runs on closely related cycles, and a few weren't calculated. In rev-vdW-DF2 it grew the metal in 13 of 15 that did (7 if every adsorbate crowds every other, and 4 in RPBE), though two of those were only a Cu precursor's own decomposition. The count stayed at 13 until more of nitrogen's steps were added, which made it 14, but that came after these results had been seen, so the gain is no test. It grew the metal in just 2 of 12 more that had been set aside as poorer tests. It grew a conducting nitride in 2 of 10 that did, and only from 450 °C. Of 28 that gave an oxide, another nitride or nothing, it wrongly grew the conductor in 11 (4 with that crowding), and nothing in 14. With O₂ or O₃ as the only co-reactant, all 12 processes of Co, Cu, Ni and W really gave oxides, but it gave the metal in 7. It was off by a mean 122 K (23% of the absolute temperature; +89 K with its sign) in 11 lowest reported temperatures of growth, most of all on the nitrides, against 79 K for guessing their median. In 11 temperatures of decomposition, many only bounds and none on Cu or Ni, it was off by 264 K (51%; +264 K), or 135 K (26%; +84 K) with graphite, against 66 K. Those figures count as 650 °C the 2 that didn't grow below that, and the 7 that didn't decompose (1 with graphite)."], "members": [{"member": "W((CH3)3CN)2(N(CH3)2)2", "note": "The precursor's carbon has no sink in the model's main runs, so any that stays shuts the face, and limits the growth by assumption. A lack of deposition by the precursor alone, or a window's upper end, is therefore no sign that it's stable. In the other limit, if its carbon can also become graphite with no barrier, which may be too easy, the precursor alone first goes on depositing at 450 °C in rev-vdW-DF2. Only bare C atoms and chains become graphite, so any other fragments can jam the face, and delay that by over 100 K. Near or below the simulated amounts of NH* and N*, DFT's layers rebuild the face or react, so their saturation is unsure, and a real face may go on reacting.", "rev-vdW-DF2": 0.0, "r²SCAN+rVV10": 0.0, "optB88-vdW": 0.0, "RPBE": 0.0}, {"member": "W(C6H6)2", "note": "The precursor's carbon has no sink in the model's main runs, so any that stays shuts the face, and limits the growth by assumption. A lack of deposition by the precursor alone, or a window's upper end, is therefore no sign that it's stable. In the other limit, if its carbon can also become graphite with no barrier, which may be too easy, the precursor alone first goes on depositing at 200 °C in rev-vdW-DF2. Only bare C atoms and chains become graphite, so any other fragments can jam the face, and delay that by over 100 K. Near or below the simulated amounts of NH* and N*, DFT's layers rebuild the face or react, so their saturation is unsure, and a real face may go on reacting.", "rev-vdW-DF2": 0.0, "r²SCAN+rVV10": 0.0, "optB88-vdW": 0.0, "RPBE": 0.0}, {"member": "W(CH3)6", "note": "The precursor's carbon has no sink in the model's main runs, so any that stays shuts the face, and limits the growth by assumption. A lack of deposition by the precursor alone, or a window's upper end, is therefore no sign that it's stable. In the other limit, if its carbon can also become graphite with no barrier, which may be too easy, the precursor alone first goes on depositing at 100 °C in rev-vdW-DF2. Only bare C atoms and chains become graphite, so any other fragments can jam the face, and delay that by over 100 K. Near or below the simulated amounts of NH* and N*, DFT's layers rebuild the face or react, so their saturation is unsure, and a real face may go on reacting.", "rev-vdW-DF2": 0.0, "r²SCAN+rVV10": 0.0, "optB88-vdW": 0.0, "RPBE": 0.0}, {"member": "W(CO)6", "note": "The precursor's carbon has no sink in the model's main runs, so any that stays shuts the face, and limits the growth by assumption. A lack of deposition by the precursor alone, or a window's upper end, is therefore no sign that it's stable. In the other limit, if its carbon can also become graphite with no barrier, which may be too easy, the precursor alone still stops up to 650 °C in rev-vdW-DF2. Other residues, or fragments that don't reach bare C, can still shut the face, so that is no sign of stability either. Near or below the simulated amounts of NH* and N*, DFT's layers rebuild the face or react, so their saturation is unsure, and a real face may go on reacting.", "rev-vdW-DF2": 0.0, "r²SCAN+rVV10": 0.0, "optB88-vdW": 0.0, "RPBE": 0.0}, {"member": "WBr5", "note": "WBr4 (which is assumed to be as volatile as WCl4) leaves as fast as its vapour pressure in the model allows at 150 °C in rev-vdW-DF2; 200 °C in optB88-vdW. That rate is an upper bound, and the pressure can be several powers of ten off, so any etching, onset or end of growth there is unsure. Up to 400 °C the film is etched as WBr4 (which is assumed to be as volatile as WCl4) in only some functionals (375 to 400 °C in RPBE), so that may be their error. Near or below the simulated amounts of NH* and N*, DFT's layers rebuild the face or react, so their saturation is unsure, and a real face may go on reacting.", "rev-vdW-DF2": 0.0, "r²SCAN+rVV10": 0.0, "optB88-vdW": 0.0, "RPBE": 0.0}, {"member": "WCl5", "note": "WCl4 leaves as fast as its vapour pressure in the model allows at 125 °C in rev-vdW-DF2; 75 °C in r²SCAN+rVV10; 150 °C in optB88-vdW. That rate is an upper bound, and the pressure can be several powers of ten off, so any etching, onset or end of growth there is unsure. Up to 400 °C the film is etched as WCl4 in only some functionals (375 to 400 °C in RPBE), so that may be their error. Near or below the simulated amounts of NH* and N*, DFT's layers rebuild the face or react, so their saturation is unsure, and a real face may go on reacting.", "rev-vdW-DF2": 0.0, "r²SCAN+rVV10": 0.0, "optB88-vdW": 0.0, "RPBE": 0.0}, {"member": "WCl6", "note": "WCl5 leaves as fast as its vapour pressure in the model allows at 50 °C in optB88-vdW. That rate is an upper bound, and the pressure can be several powers of ten off, so any etching, onset or end of growth there is unsure. Up to 400 °C the film is etched as WCl4 in only some functionals (375 to 400 °C in RPBE), so that may be their error. Near or below the simulated amounts of NH* and N*, DFT's layers rebuild the face or react, so their saturation is unsure, and a real face may go on reacting.", "rev-vdW-DF2": 0.0, "r²SCAN+rVV10": 0.0, "optB88-vdW": 0.0, "RPBE": 0.0}, {"member": "WF6", "note": "With shared crowding, 0 K. At 375 °C rev-vdW-DF2 favours solid W2N after N2H4, by 0.07 eV an atom. The model keeps such atoms on top, for another dose to remove, so a real film may be less pure, or that solid. Up to 400 °C the film is etched as WF5 in only some functionals (350 to 400 °C in RPBE), so that may be their error. Near or below the simulated amounts of NH* and N*, DFT's layers rebuild the face or react, so their saturation is unsure, and a real face may go on reacting.", "rev-vdW-DF2": 75.0, "r²SCAN+rVV10": 25.0, "optB88-vdW": 50.0, "RPBE": 0.0}, {"member": "WH2Cp2", "note": "As the precursor lands, a ligand already lets go of much of its hold on the metal, so its binding includes that, and its first barriers aren't those of the whole molecule. Whether a search finds such a form is partly chance, and can make similar precursors' binding differ by over 2 eV. The precursor's carbon has no sink in the model's main runs, so any that stays shuts the face, and limits the growth by assumption. A lack of deposition by the precursor alone, or a window's upper end, is therefore no sign that it's stable. In the other limit, if its carbon can also become graphite with no barrier, which may be too easy, the precursor alone first goes on depositing at 150 °C in rev-vdW-DF2. Only bare C atoms and chains become graphite, so any other fragments can jam the face, and delay that by over 100 K. Near or below the simulated amounts of NH* and N*, DFT's layers rebuild the face or react, so their saturation is unsure, and a real face may go on reacting.", "rev-vdW-DF2": 0.0, "r²SCAN+rVV10": 0.0, "optB88-vdW": 0.0, "RPBE": 0.0}, {"member": "WO2Cl2", "note": "In rev-vdW-DF2 WO2Cl2's dose is over 10,000 times its vapour pressure at 50 °C, so it would probably just condense there. The model doesn't let it, so any growth there may be false. Near or below the simulated amounts of NH*, N* and O*, DFT's layers rebuild the face or react, so their saturation is unsure, and a real face may go on reacting.", "rev-vdW-DF2": 0.0, "r²SCAN+rVV10": 0.0, "optB88-vdW": 0.0, "RPBE": 0.0}, {"member": "WOCl4", "note": "WCl4 leaves as fast as its vapour pressure in the model allows at 75 °C in r²SCAN+rVV10. That rate is an upper bound, and the pressure can be several powers of ten off, so any etching, onset or end of growth there is unsure. Up to 400 °C the film is etched as WOCl3 in only some functionals (400 °C in RPBE), so that may be their error. Near or below the simulated amounts of NH* and N*, DFT's layers rebuild the face or react, so their saturation is unsure, and a real face may go on reacting.", "rev-vdW-DF2": 0.0, "r²SCAN+rVV10": 0.0, "optB88-vdW": 0.0, "RPBE": 0.0}, {"member": "WOF4", "note": "WO2F2 leaves as fast as its vapour pressure in the model allows at 200 to 250 °C in r²SCAN+rVV10; 175 to 200 °C in optB88-vdW. That rate is an upper bound, and the pressure can be several powers of ten off, so any etching, onset or end of growth there is unsure. Up to 400 °C the film is etched as WO2F2 in only some functionals (400 °C in RPBE), so that may be their error. Near or below the simulated amounts of NH*, N* and O*, DFT's layers rebuild the face or react, so their saturation is unsure, and a real face may go on reacting.", "rev-vdW-DF2": 0.0, "r²SCAN+rVV10": 0.0, "optB88-vdW": 0.0, "RPBE": 0.0}], "agreement": {"margin": 25.0, "all methods but RPBE": {"on_each_member's_sign": {"agree": 0, "disagree": 0, "too_close_to_tell": 12}, "on_each_pair's_order": {"agree": 0, "disagree": 0, "too_close_to_tell": 66}}, "all methods": {"on_each_member's_sign": {"agree": 0, "disagree": 0, "too_close_to_tell": 12}, "on_each_pair's_order": {"agree": 0, "disagree": 0, "too_close_to_tell": 66}}, "r²SCAN+rVV10 against rev-vdW-DF2": {"on_each_member's_sign": {"agree": 0, "disagree": 0, "too_close_to_tell": 12}, "on_each_pair's_order": {"agree": 0, "disagree": 0, "too_close_to_tell": 66}, "mean_difference": -4.17, "mean_absolute_difference_as_percent_of_the_mean_size": null, "mean_absolute_difference_in_changes_between_members_as_percent_of_their_mean_size": null}, "optB88-vdW against rev-vdW-DF2": {"on_each_member's_sign": {"agree": 1, "disagree": 0, "too_close_to_tell": 11}, "on_each_pair's_order": {"agree": 11, "disagree": 0, "too_close_to_tell": 55}, "mean_difference": -2.08, "mean_absolute_difference_as_percent_of_the_mean_size": null, "mean_absolute_difference_in_changes_between_members_as_percent_of_their_mean_size": null}, "RPBE against rev-vdW-DF2": {"on_each_member's_sign": {"agree": 0, "disagree": 0, "too_close_to_tell": 12}, "on_each_pair's_order": {"agree": 0, "disagree": 0, "too_close_to_tell": 66}, "mean_difference": -6.25, "mean_absolute_difference_as_percent_of_the_mean_size": null, "mean_absolute_difference_in_changes_between_members_as_percent_of_their_mean_size": null}}}]}